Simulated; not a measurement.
{"material": "amorphous Ge₃₈S₅₃.₃Te₈.₇", "family": "chalcogenide glasses", "design": {"Ge": 38, "As": 0, "Sb": 0, "Si": 0, "Ga": 0, "chalcogens": {"S": 86, "Te": 14}}, "nominal_atomic_percent": {"Ge": 38, "S": 53.32, "Te": 8.68}, "method": "One small cell of this glass, which a learned potential quenched from the melt. r²SCAN-D3 in the DFT code relaxed the atoms without spin, in a cell whose volume the potential had set, and HSE06 was run on the result. A gap lies between a cell's highest filled and lowest empty levels at Γ. The gap without tail states leaves about four orbitals per hundred atoms out of each band. The formation energy is from the elements' crystals, with no correction. The quench is many orders of magnitude faster than any real melt's, and the glass has no hydrogen or pores, so a deposited film may be denser or lighter. This composition may crystallise or unmix when it is really melted. In tests r²SCAN-D3 lowered the potential's resting cells by 20 to 75 meV/atom, so the potential's structures are approximate.", "check_against_measurements": "None of these values has been checked against measurements.", "atoms_in_the_cell": {"Ge": 31, "S": 44, "Te": 7}, "shows_crystalline_order": false, "formation_energy_ev_per_atom": -0.225, "r2scan_gap_ev": 0.836, "r2scan_gap_without_tail_states_ev": 1.733, "hse06_gap_ev": 1.234, "hse06_gap_without_tail_states_ev": 2.22, "relaxation": {"converged": true, "steps": 23, "energy_change_ev": -2.152, "largest_force_left_ev_per_angstrom": 0.051}, "structure_from_the_learned_potential": {"cubic_cell_side_angstrom": 13.186, "positions_angstrom": {"Ge": [[5.4, 10.522, 8.454], [3.86, 10.109, 5.04], [9.789, 10.585, 0.73], [1.09, 7.695, 0.229], [10.621, 1.559, 5.802], [3.376, 11.923, 8.134], [12.063, 5.574, 11.806], [5.731, 5.49, 7.333], [2.845, 0.453, 2.109], [7.09, 3.493, 3.354], [7.99, 11.232, 9.774], [0.028, 4.819, 1.731], [10.271, 12.519, 3.36], [2.978, 10.126, 1.948], [10.965, 5.662, 4.101], [9.961, 5.082, 7.344], [7.993, 7.48, 3.305], [12.865, 6.721, 6.996], [4.614, 5.803, 2.288], [0.741, 1.315, 9.986], [2.29, 4.749, 12.18], [7.699, 9.11, 5.276], [5.586, 3.861, 10.366], [10.07, 8.726, 8.018], [3.276, 5.219, 6.643], [12.527, 12.22, 7.708], [9.248, 3.818, 10.42], [10.397, 0.441, 9.958], [3.766, 1.779, 8.077], [6.45, 10.382, 1.775], [4.049, 3.123, 3.992]], "S": [[3.81, 3.22, 11.562], [3.966, 0.199, 6.526], [8.78, 6.918, 7.851], [11.94, 7.414, 5.088], [12.176, 8.2, 8.523], [5.819, 2.475, 8.583], [7.772, 11.785, 0.732], [5.373, 5.917, 9.585], [3.106, 0.342, 9.79], [9.886, 6.592, 2.382], [9.765, 9.9, 9.909], [3.103, 5.14, 4.318], [7.129, 11.838, 7.807], [2.363, 1.743, 3.992], [12.14, 4.697, 7.62], [12.476, 4.054, 3.706], [2.313, 3.413, 7.607], [4.597, 10.812, 0.597], [10.136, 5.846, 10.704], [6.438, 5.813, 3.821], [10.957, 2.408, 10.863], [2.967, 6.871, 12.462], [0.63, 4.764, 10.656], [8.859, 0.494, 4.604], [2.414, 11.683, 3.449], [9.326, 4.679, 5.246], [5.836, 2.678, 5.191], [11.521, 4.336, 0.378], [7.402, 3.56, 11.681], [12.406, 7.727, 12.23], [0.401, 1.068, 7.714], [9.921, 10.341, 3.087], [8.505, 13.045, 10.978], [10.143, 0.078, 7.755], [5.056, 3.379, 1.97], [1.802, 3.734, 0.938], [9.643, 9.912, 6.195], [1.913, 6.984, 7.066], [0.663, 6.883, 2.248], [7.05, 8.275, 1.392], [6.167, 10.203, 10.557], [8.782, 3.443, 8.28], [1.272, 9.891, 0.541], [3.6, 8.517, 3.339]], "Te": [[12.511, 12.179, 10.574], [12.534, 13.006, 4.586], [6.37, 11.242, 4.27], [10.606, 0.177, 0.882], [5.608, 8.341, 6.876], [13.185, 0.838, 1.899], [1.488, 10.36, 7.435]]}}, "structure_relaxed_by_dft": {"cubic_cell_side_angstrom": 13.186, "positions_angstrom": {"Ge": [[5.471, 10.644, 8.396], [3.933, 10.472, 5.071], [10.106, 10.638, 0.64], [1.073, 7.746, 0.208], [10.969, 1.508, 5.905], [3.394, 11.94, 8.089], [12.022, 5.652, 11.789], [5.828, 5.21, 7.503], [2.722, 0.52, 2.026], [7.022, 3.636, 3.356], [7.973, 11.242, 9.734], [0.023, 4.846, 1.751], [10.602, 12.463, 3.463], [3.048, 10.079, 1.993], [10.928, 5.583, 4.14], [9.912, 5.073, 7.357], [7.921, 7.497, 3.491], [12.848, 6.661, 7.053], [4.541, 6.187, 2.706], [0.634, 1.157, 9.984], [2.203, 4.786, 12.196], [7.705, 9.239, 5.323], [5.517, 4.009, 10.466], [10.046, 8.75, 7.966], [3.277, 5.11, 6.802], [12.37, 11.898, 7.646], [9.199, 3.793, 10.475], [10.372, 0.426, 9.845], [3.642, 1.793, 8.028], [6.613, 10.347, 1.687], [3.938, 3.13, 3.846]], "S": [[3.732, 3.245, 11.59], [4.004, 0.231, 6.498], [8.758, 6.944, 7.707], [11.891, 7.316, 5.144], [12.188, 8.336, 8.413], [5.624, 2.784, 8.511], [7.882, 11.537, 0.395], [5.47, 6.039, 9.713], [3.215, 0.35, 9.741], [9.75, 6.591, 2.526], [9.661, 9.77, 9.912], [3.022, 5.133, 4.425], [7.193, 11.898, 7.756], [2.162, 1.851, 3.828], [12.063, 4.7, 7.745], [12.409, 3.975, 3.629], [2.1, 3.266, 7.426], [4.678, 10.584, 0.589], [10.059, 5.857, 10.746], [6.415, 5.965, 4.234], [10.833, 2.369, 10.945], [2.919, 6.878, 12.433], [0.535, 4.649, 10.71], [9.207, 0.667, 4.444], [2.525, 11.714, 3.386], [9.407, 4.449, 5.286], [5.724, 2.657, 5.068], [11.46, 4.543, 0.434], [7.327, 3.428, 11.695], [12.465, 7.811, 12.075], [0.168, 0.841, 7.782], [10.08, 10.343, 2.998], [8.503, 13.03, 10.925], [9.9, 0.235, 7.712], [5.039, 3.631, 1.964], [1.829, 3.81, 0.994], [9.646, 10.012, 6.181], [1.868, 6.833, 7.3], [0.553, 6.942, 2.211], [6.988, 8.137, 1.569], [6.121, 10.248, 10.494], [8.663, 3.534, 8.336], [1.307, 9.904, 0.579], [3.504, 8.632, 3.619]], "Te": [[12.354, 12.103, 10.626], [12.711, 12.796, 4.832], [6.589, 11.311, 4.122], [10.971, 0.146, 0.964], [5.64, 8.445, 6.858], [0.542, 0.184, 0.552], [1.562, 10.316, 7.733]]}}, "run_times": ["a learned potential's quench at 0.5 K/ps in LAMMPS, 4 melts to a run, 4 runs (399 to 401 atoms): 5,329 to 8,900 s each on 4 vCPUs (AMD EPYC, Intel Xeon).", "a learned potential's quench of 6 small cells in LAMMPS (79 atoms): 324 s on 4 vCPUs (AMD EPYC).", "r²SCAN-D3 relaxation, 6 runs (79 to 82 atoms): 96 to 265 s each on 16 vCPUs (AMD EPYC, Intel Xeon).", "r²SCAN-D3 single point, 6 runs (79 to 82 atoms): 7 to 12 s each on 16 vCPUs (AMD EPYC).", "HSE06 single point, 6 runs (79 to 82 atoms): 16 to 31 s each on 16 vCPUs (AMD EPYC)."]}